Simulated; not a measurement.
{"material": "Pnma CuSbS₂(001) on R-3m RbLuSe₂(10-14)", "family": "junctions of semiconductors and insulators", "design": {"substrate": "RbLuSe2", "film": "CuSbS2", "fit": 1}, "method": "One abrupt interface between two stoichiometric slabs in vacuum, at 0 K, with the film strained to the substrate. Indices are on the axes of each space group's standard setting. Each crystal was relaxed beforehand in r²SCAN+rVV10 in VASP. The learned potential PET-MAD ranked its faces and endings, and with D3 chose the arrangement, and but for magnetic metals and some other magnets set the film's thinning and inner displacements and each slab's far face, which DFT holds as they are. r²SCAN+rVV10 in our DFT code (PAW, 480 eV, dipole correction) relaxed up to 6 Å on each side of the interface, and the same atoms of each slab alone, for up to three pairs of endings. The values are those of the pair with the highest work of separation less the cost of its two cuts, which is the potential's less what the bare slabs gain in DFT. Band edges are those of the unstrained bulk crystals in HSE06, plus any spin–orbit shift from r²SCAN in VASP, lined up by the atoms' potentials in each slab's middle, and followed to the interface along any field there.", "check_against_measurements": {"summary": "The valence offsets were compared with published measurements on 103 pairs, whatever face was measured, and the conduction offsets on 40, many of them derived from measured gaps. They were 0.91 and 0.93 eV off (root mean square). Half of the valence offsets were within 0.38 eV, but 19 missed by over 1 eV, and the worst by 3.9 eV. Sorted afterwards, those with a face that is said to be made neutral by a partly filled plane, or with a warning of a field, did no better than predicting no change, and those with a gap of over 6 eV were about 1.2 eV off. The work and the dipole are unchecked. About a fifth of the library was added after this comparison: most of its magnets, ordered alloys and semimetals, every crystal of over 24 atoms, and those with Pr, Nd or a noble gas.", "properties": {"valence offset": {"bar": "missed, with a mean error in a change of 0.92 eV, against a bar of 0.35 and 1.76 for predicting no change", "least_change_taken_as_resolved": "0.95 eV"}, "conduction offset": {"bar": "missed, with a mean error in a change of 0.70 eV, against a bar of 0.35 and 1.42 for predicting no change", "least_change_taken_as_resolved": "0.95 eV"}}}, "known_limit": "Where our DFT code holds a lanthanide's 4f shell in the core, it uses pslibrary's PAW files with an added f projector. That projector was set by agreement with VASP, so a repeat in VASP isn't wholly independent.", "warnings": ["The 4f electrons of Lu are held in the core, as for a trivalent atom, by pslibrary's PAW files with an added f projector that was set by agreement with VASP.", "Nothing tests whether the two crystals would react, or whether this interface could be grown. Other faces, endings or oxygen contents can give very different values."], "caution": "Some of these results are doubtful; see the notes after them.", "substrate": {"formula": "RbLuSe2", "space_group": "R-3m", "lattice_lengths_A": [4.111, 4.111, 23.668], "face": "(10-14)", "cells_in_the_ending": 1, "outer_planes_before_relaxing": "RbLuSe, Se at 0.5 Å", "hse06_gap_eV": 2.65, "r2scan_rvv10_gap_without_spin_orbit_coupling_eV": 2.34, "spin_orbit_coupling_included": true, "bare_ionisation_energy_eV": 4.75, "bare_electron_affinity_eV": 2.1}, "film": {"formula": "CuSbS2", "space_group": "Pnma", "lattice_lengths_A": [6.042, 3.769, 14.415], "face": "(001)", "cells_in_the_ending": 1, "outer_planes_before_relaxing": "CuS, S at 1.2 Å, Sb at 1.7 Å", "note": "The lattice lengths are the unstrained crystal's, and the bare levels the strained film's.", "hse06_gap_eV": 1.64, "r2scan_rvv10_gap_without_spin_orbit_coupling_eV": 1.0, "spin_orbit_coupling_included": true, "bare_ionisation_energy_eV": 6.03, "bare_electron_affinity_eV": 4.4}, "fit": "5 cells of CuSbS₂(001) on 3 of RbLuSe₂(10-14), with [1-20] along [3-2-1-1], in 113.6 Å² and 232 atoms; the film is strained by +4.5% and −4.5% in the plane and +0.2% along its normal", "values": {"valence_offset_eV": -0.72, "conduction_offset_eV": -1.73, "work_of_separation_J_per_m2": 0.45, "shortest_distance_across_A": 2.43, "interface_dipole_eV": 0.56, "alignment": "staggered (type II), with the lower conduction edge in CuSbS₂ and the higher valence edge in RbLuSe₂"}, "standard_errors": {}, "definitions": {"valence_offset_eV": "The film's valence edge less the substrate's.", "conduction_offset_eV": "The film's conduction edge less the substrate's.", "work_of_separation_J_per_m2": "The energy to part the interface into two relaxed slabs, with the film still strained.", "shortest_distance_across_A": "The shortest distance between an atom of the substrate and one of the film.", "interface_dipole_eV": "How far joining raises the film's levels against the substrate's, from where a common vacuum level puts them."}, "search": ["the learned potential PET-MAD, with D3's dispersion, relaxed 32 placings of 2 pairs of endings, and has a work of separation of 0.52 J/m² for this one", "RbLuSe₂ ends, before relaxing and in one cell of its face, in RbLuSe, Se at 0.5 Å", "CuSbS₂ ends, before relaxing and in one cell of its face, in CuS, S at 1.2 Å, Sb at 1.7 Å"], "other_endings": ["in the same DFT with CuSbS₂ ending in Sb, S at 0.5 Å, CuS at 1.6 Å, which ranks 0.06 J/m² behind: valence offset +0.25 eV, conduction offset −0.77 eV, dipole +0.59 eV and work of separation 0.37 J/m² (its joined cell's furthest atom, of Rb, moved 0.45 Å)"], "bonding": "shortest distance across 2.43 Å (Cu–Se, the film's atom first); contacts within 1.17 times their covalent radii and 0.7 Å of both atoms' shortest: Cu–Se 1.8 per nm² at 2.43–2.44 Å, S–Lu 2.6 per nm² at 2.93–3.36 Å, S–Rb 4.4 per nm² at 3.12–3.74 Å, Cu–Rb 1.8 per nm² at 3.47–3.97 Å", "structure": {"cell_A": [[4.111, 9.207, 0.0], [-12.333, 0.0, 0.0], [0.0, 0.0, 60.48]], "symbols": "Se Rb Lu Se Se Rb Lu Se Se Rb Lu Se Se Rb Lu Se Se Rb Lu Se Se Rb Lu Se Se Rb Lu Se Se Rb Lu Se Se Rb Lu Se Se Rb Lu Se Se Rb Lu Se Se Rb Lu Se Se Rb Lu Se Se Rb Lu Se Se Rb Lu Se Se Rb Lu Se Se Rb Lu Se Se Rb Lu Se S Cu S Sb Sb S Cu S S Cu S Sb Sb S Cu S S Cu S Sb Sb S Cu S S Cu S Sb Sb S Cu S S Cu S Sb Sb S Cu S S Cu S Sb Sb S Cu S S Cu S Sb Sb S Cu S S Cu S Sb Sb S Cu S S Cu S Sb Sb S Cu S S Cu S Sb Sb S Cu S S Cu S Sb Sb S Cu S S Cu S Sb Sb S Cu S S Cu S Sb Sb S Cu S S Cu S Sb Sb S Cu S S Cu S Sb Sb S Cu S S Cu S Sb Sb S Cu S S Cu S Sb Sb S Cu S S Cu S Sb Sb S Cu S S Cu S Sb Sb S Cu S S Cu S Sb Sb S Cu S", "substrate_atoms": 72, "positions_from_the_learned_potential_A": [[-4.11, 2.72, 7.57], [-2.05, 9.16, 7.56], [-6.17, 4.48, 8.09], [-4.11, 6.46, 8.05], [-6.17, 4.55, 10.78], [-4.11, 1.83, 10.84], [-4.11, 6.52, 10.87], [-6.17, 8.41, 11.09], [-4.11, 6.39, 13.71], [-6.17, 3.7, 13.95], [-6.17, 8.3, 13.95], [-4.11, 1.02, 14.18], [-6.17, 8.22, 16.77], [-4.11, 5.54, 17.0], [-4.11, 0.93, 17.0], [-6.17, 2.85, 17.23], [-4.12, 0.79, 19.82], [-6.13, 7.34, 19.99], [-6.18, 2.71, 20.06], [-4.11, 4.63, 20.17], [-6.23, 2.62, 22.81], [-8.35, 0.01, 23.62], [-8.13, 4.67, 22.99], [-6.11, 6.49, 23.1], [0.0, 2.72, 7.57], [2.06, 9.16, 7.56], [-2.06, 4.48, 8.09], [0.0, 6.46, 8.05], [-2.05, 4.55, 10.78], [0.0, 1.83, 10.84], [-0.0, 6.52, 10.87], [-2.06, 8.41, 11.09], [-0.0, 6.39, 13.71], [-2.06, 3.7, 13.95], [-2.06, 8.3, 13.95], [-0.0, 1.02, 14.18], [-2.06, 8.22, 16.77], [-0.0, 5.54, 17.0], [-0.0, 0.93, 17.0], [-2.06, 2.85, 17.23], [0.01, 0.82, 19.78], [-2.11, 7.39, 20.12], [-2.07, 2.72, 20.06], [-0.01, 4.7, 20.29], [-2.05, 2.61, 22.8], [0.02, 9.21, 23.59], [-4.19, 4.53, 22.97], [-2.17, 6.39, 23.24], [-8.22, 2.72, 7.57], [-6.16, 9.16, 7.56], [-10.28, 4.48, 8.09], [-8.22, 6.46, 8.05], [-10.28, 4.55, 10.78], [-8.22, 1.83, 10.84], [-8.22, 6.52, 10.87], [2.05, 8.41, 11.09], [-8.22, 6.39, 13.71], [-10.28, 3.7, 13.95], [2.06, 8.3, 13.95], [-8.22, 1.02, 14.18], [2.06, 8.22, 16.77], [-8.22, 5.54, 17.0], [-8.22, 0.93, 17.0], [-10.28, 2.85, 17.23], [-8.24, 0.82, 19.82], [2.05, 7.38, 20.25], [-10.27, 2.76, 20.09], [-8.24, 4.7, 20.21], [-10.23, 2.72, 22.86], [-12.29, 0.05, 23.04], [-0.01, 4.52, 23.07], [2.07, 6.44, 23.62], [-3.12, 2.02, 52.92], [-5.05, 1.17, 52.23], [-1.53, 8.32, 51.84], [-2.19, 0.33, 51.29], [-5.09, 1.28, 49.27], [-1.62, 2.4, 48.83], [-1.89, 0.39, 47.75], [0.07, 8.84, 47.65], [-1.16, 0.56, 45.6], [-0.65, 8.68, 45.5], [-4.45, 1.5, 44.41], [-2.15, 2.24, 43.94], [-0.83, 8.55, 42.09], [-2.63, 0.08, 41.63], [-2.33, 2.1, 40.54], [-5.93, 1.03, 40.43], [-3.05, 1.95, 38.39], [-5.21, 1.19, 38.28], [-1.4, 8.37, 37.19], [-2.07, 0.26, 36.73], [-5.03, 1.32, 34.87], [-1.58, 2.42, 34.4], [-1.89, 0.39, 33.31], [0.07, 8.84, 33.21], [-1.16, 0.56, 31.16], [-0.65, 8.68, 31.05], [-4.47, 1.5, 29.99], [-2.19, 2.2, 29.58], [-0.83, 8.69, 27.76], [-2.67, 0.05, 26.91], [-2.29, 2.17, 26.39], [-6.09, 0.96, 26.01], [-8.88, 0.17, 52.92], [-6.7, 8.53, 52.23], [-7.29, 6.48, 51.84], [-3.84, 7.7, 51.29], [-6.73, 8.65, 49.27], [-7.37, 0.56, 48.83], [-3.53, 7.76, 47.75], [-5.69, 7.0, 47.65], [-2.81, 7.92, 45.6], [-6.41, 6.84, 45.5], [-6.1, 8.86, 44.41], [-7.91, 0.4, 43.94], [-6.59, 6.71, 42.09], [-4.28, 7.45, 41.63], [-8.09, 0.26, 40.54], [-7.58, 8.39, 40.43], [-8.81, 0.11, 38.39], [-6.85, 8.55, 38.28], [-7.16, 6.53, 37.19], [-3.71, 7.63, 36.73], [-6.67, 8.69, 34.87], [-7.33, 0.57, 34.4], [-3.53, 7.76, 33.31], [-5.69, 7.0, 33.21], [-2.81, 7.92, 31.16], [-6.41, 6.84, 31.05], [-6.18, 8.83, 29.93], [-7.99, 0.36, 29.61], [-6.66, 6.76, 27.49], [-4.33, 7.2, 26.87], [-7.98, 0.16, 26.99], [-7.74, 8.43, 26.0], [1.81, 7.54, 52.92], [-0.12, 6.69, 52.23], [-0.71, 4.63, 51.84], [-9.59, 5.86, 51.29], [-0.15, 6.8, 49.27], [3.32, 7.92, 48.83], [-9.29, 5.92, 47.75], [0.89, 5.16, 47.65], [-8.56, 6.08, 45.6], [0.17, 5.0, 45.5], [0.48, 7.02, 44.41], [2.78, 7.77, 43.94], [-0.01, 4.86, 42.09], [2.3, 5.61, 41.63], [2.6, 7.63, 40.54], [-1.0, 6.55, 40.43], [1.88, 7.47, 38.39], [-0.27, 6.71, 38.28], [-0.58, 4.69, 37.19], [-9.47, 5.79, 36.73], [-0.09, 6.84, 34.87], [3.36, 7.94, 34.4], [-9.29, 5.92, 33.31], [0.89, 5.16, 33.21], [-8.56, 6.08, 31.16], [0.17, 5.0, 31.05], [0.46, 7.02, 30.03], [2.76, 7.67, 29.44], [-0.17, 5.0, 27.82], [2.17, 5.69, 27.35], [2.49, 7.44, 25.84], [-0.92, 6.7, 26.19], [-3.94, 5.7, 52.92], [-5.88, 4.85, 52.23], [-6.47, 2.79, 51.84], [-3.02, 4.01, 51.29], [-5.91, 4.96, 49.27], [-2.44, 6.08, 48.83], [-2.71, 4.08, 47.75], [-4.86, 3.32, 47.65], [-1.98, 4.24, 45.6], [-5.59, 3.16, 45.5], [-5.27, 5.18, 44.41], [-2.97, 5.93, 43.94], [-5.76, 3.02, 42.09], [-3.46, 3.77, 41.63], [-3.15, 5.78, 40.54], [-6.75, 4.71, 40.43], [-3.87, 5.63, 38.39], [-6.03, 4.87, 38.28], [-6.34, 2.85, 37.19], [-2.89, 3.95, 36.73], [-5.85, 5.0, 34.87], [-2.4, 6.1, 34.4], [-2.71, 4.08, 33.31], [-4.86, 3.32, 33.21], [-1.98, 4.24, 31.16], [-5.59, 3.16, 31.05], [-5.3, 5.15, 29.98], [-3.05, 5.88, 29.51], [-5.65, 3.2, 27.11], [-3.73, 3.77, 25.71], [-2.97, 5.92, 25.51], [-7.17, 4.73, 25.84], [-9.7, 3.86, 52.92], [0.7, 3.01, 52.23], [0.11, 0.95, 51.84], [-8.77, 2.17, 51.29], [0.67, 3.12, 49.27], [-8.19, 4.24, 48.83], [-8.46, 2.23, 47.75], [-10.62, 1.47, 47.65], [-7.74, 2.4, 45.6], [-11.34, 1.32, 45.5], [1.3, 3.34, 44.41], [-8.73, 4.08, 43.94], [-11.52, 1.18, 42.09], [-9.21, 1.93, 41.63], [-8.91, 3.94, 40.54], [-0.18, 2.87, 40.43], [-9.63, 3.79, 38.39], [0.55, 3.03, 38.28], [0.24, 1.0, 37.19], [-8.64, 2.1, 36.73], [0.73, 3.16, 34.87], [-8.15, 4.26, 34.4], [-8.46, 2.23, 33.31], [-10.62, 1.47, 33.21], [-7.74, 2.4, 31.16], [-11.34, 1.32, 31.05], [1.32, 3.31, 30.0], [-8.74, 4.06, 29.53], [-11.66, 1.31, 27.51], [-9.46, 1.76, 26.61], [-8.98, 3.87, 26.81], [-0.27, 3.14, 25.98]], "relaxed_positions_A": [[-4.11, 2.72, 7.57], [-2.05, 9.16, 7.56], [-6.17, 4.48, 8.09], [-4.11, 6.46, 8.05], [-6.17, 4.55, 10.78], [-4.11, 1.83, 10.84], [-4.11, 6.52, 10.87], [-6.17, 8.41, 11.09], [-4.11, 6.39, 13.71], [-6.17, 3.7, 13.95], [-6.17, 8.3, 13.95], [-4.11, 1.02, 14.18], [-6.17, 8.22, 16.77], [-4.11, 5.54, 17.0], [-4.11, 0.93, 17.0], [-6.17, 2.85, 17.23], [-4.12, 0.82, 19.84], [-6.12, 7.37, 19.99], [-6.17, 2.72, 20.03], [-4.11, 4.63, 20.19], [-6.23, 2.67, 22.83], [-8.34, 0.06, 23.54], [-8.13, 4.68, 22.93], [-6.12, 6.5, 23.14], [0.0, 2.72, 7.57], [2.06, 9.16, 7.56], [-2.06, 4.48, 8.09], [0.0, 6.46, 8.05], [-2.05, 4.55, 10.78], [0.0, 1.83, 10.84], [-0.0, 6.52, 10.87], [-2.06, 8.41, 11.09], [0.0, 6.39, 13.71], [-2.06, 3.7, 13.95], [-2.06, 8.3, 13.95], [0.0, 1.02, 14.18], [-2.06, 8.22, 16.77], [0.0, 5.54, 17.0], [0.0, 0.93, 17.0], [-2.06, 2.85, 17.23], [0.01, 0.86, 19.79], [-2.11, 7.4, 20.08], [-2.07, 2.73, 20.03], [-0.0, 4.71, 20.27], [-2.03, 2.67, 22.81], [0.01, 9.25, 23.51], [-4.19, 4.55, 22.94], [-2.17, 6.41, 23.25], [-8.22, 2.72, 7.57], [-6.16, 9.16, 7.56], [-10.28, 4.48, 8.09], [-8.22, 6.46, 8.05], [-10.28, 4.55, 10.78], [-8.22, 1.83, 10.84], [-8.22, 6.52, 10.87], [2.05, 8.41, 11.09], [-8.22, 6.39, 13.71], [-10.28, 3.7, 13.95], [2.06, 8.3, 13.95], [-8.22, 1.02, 14.18], [2.06, 8.22, 16.77], [-8.22, 5.54, 17.0], [-8.22, 0.93, 17.0], [-10.28, 2.85, 17.23], [-8.24, 0.85, 19.83], [2.05, 7.41, 20.16], [-10.26, 2.76, 20.05], [-8.23, 4.7, 20.2], [-10.24, 2.78, 22.85], [-12.29, 0.08, 23.01], [-0.01, 4.56, 22.98], [2.08, 6.45, 23.62], [-3.14, 2.0, 52.99], [-5.08, 1.15, 52.29], [-1.56, 8.3, 51.9], [-2.21, 0.32, 51.35], [-5.11, 1.27, 49.33], [-1.64, 2.39, 48.89], [-1.91, 0.38, 47.82], [0.05, 8.83, 47.72], [-1.18, 0.54, 45.66], [-0.67, 8.67, 45.56], [-4.47, 1.48, 44.47], [-2.17, 2.23, 44.0], [-0.85, 8.53, 42.15], [-2.66, 0.07, 41.69], [-2.35, 2.09, 40.61], [-5.95, 1.02, 40.5], [-3.07, 1.94, 38.45], [-5.23, 1.17, 38.34], [-1.43, 8.36, 37.26], [-2.09, 0.25, 36.79], [-5.05, 1.31, 34.94], [-1.6, 2.4, 34.47], [-1.91, 0.38, 33.38], [0.05, 8.83, 33.28], [-1.18, 0.54, 31.22], [-0.67, 8.67, 31.12], [-4.5, 1.48, 30.06], [-2.22, 2.18, 29.65], [-0.82, 8.69, 27.74], [-2.64, 0.04, 26.95], [-2.29, 2.15, 26.34], [-6.09, 0.94, 25.99], [-8.9, 0.16, 52.99], [-6.72, 8.52, 52.29], [-7.31, 6.46, 51.9], [-3.86, 7.68, 51.35], [-6.75, 8.63, 49.33], [-7.39, 0.54, 48.89], [-3.55, 7.75, 47.82], [-5.71, 6.99, 47.72], [-2.83, 7.91, 45.66], [-6.43, 6.83, 45.56], [-6.12, 8.85, 44.47], [-7.93, 0.39, 44.0], [-6.61, 6.69, 42.15], [-4.3, 7.44, 41.69], [-8.11, 0.25, 40.61], [-7.6, 8.38, 40.5], [-8.83, 0.09, 38.45], [-6.87, 8.54, 38.34], [-7.18, 6.52, 37.26], [-3.73, 7.62, 36.79], [-6.69, 8.67, 34.94], [-7.35, 0.56, 34.47], [-3.55, 7.75, 33.38], [-5.71, 6.99, 33.28], [-2.83, 7.91, 31.22], [-6.43, 6.83, 31.12], [-6.18, 8.82, 29.99], [-8.01, 0.35, 29.64], [-6.66, 6.77, 27.49], [-4.3, 7.18, 26.94], [-7.97, 0.14, 26.99], [-7.72, 8.44, 25.98], [1.79, 7.53, 52.99], [-0.14, 6.68, 52.29], [-0.73, 4.62, 51.9], [-9.61, 5.84, 51.35], [-0.18, 6.79, 49.33], [3.3, 7.91, 48.89], [-9.31, 5.9, 47.82], [0.87, 5.14, 47.72], [-8.58, 6.07, 45.66], [0.15, 4.99, 45.56], [0.46, 7.01, 44.47], [2.76, 7.75, 44.0], [-0.03, 4.85, 42.15], [2.28, 5.6, 41.69], [2.58, 7.61, 40.61], [-1.02, 6.54, 40.5], [1.86, 7.46, 38.45], [-0.29, 6.7, 38.34], [-0.6, 4.67, 37.26], [-9.49, 5.77, 36.79], [-0.12, 6.83, 34.94], [3.34, 7.93, 34.47], [-9.31, 5.9, 33.38], [0.87, 5.14, 33.28], [-8.58, 6.07, 31.22], [0.15, 4.99, 31.12], [0.43, 7.01, 30.08], [2.72, 7.64, 29.48], [-0.14, 4.98, 27.83], [2.19, 5.69, 27.39], [2.51, 7.44, 25.8], [-0.91, 6.69, 26.21], [-3.97, 5.69, 52.99], [-5.9, 4.84, 52.29], [-6.49, 2.78, 51.9], [-3.04, 4.0, 51.35], [-5.93, 4.95, 49.33], [-2.46, 6.07, 48.89], [-2.73, 4.06, 47.82], [-4.89, 3.3, 47.72], [-2.01, 4.23, 45.66], [-5.61, 3.14, 45.56], [-5.3, 5.17, 44.47], [-2.99, 5.91, 44.0], [-5.79, 3.01, 42.15], [-3.48, 3.75, 41.69], [-3.17, 5.77, 40.61], [-6.77, 4.7, 40.5], [-3.9, 5.62, 38.45], [-6.05, 4.86, 38.34], [-6.36, 2.83, 37.26], [-2.91, 3.93, 36.79], [-5.87, 4.99, 34.94], [-2.42, 6.09, 34.47], [-2.73, 4.06, 33.38], [-4.89, 3.3, 33.28], [-2.01, 4.23, 31.22], [-5.61, 3.14, 31.12], [-5.33, 5.14, 30.01], [-3.08, 5.86, 29.57], [-5.61, 3.17, 27.12], [-3.71, 3.76, 25.72], [-2.96, 5.92, 25.49], [-7.12, 4.74, 25.87], [-9.72, 3.84, 52.99], [0.68, 3.0, 52.29], [0.09, 0.94, 51.9], [-8.79, 2.16, 51.35], [0.65, 3.11, 49.33], [-8.21, 4.23, 48.89], [-8.48, 2.22, 47.82], [-10.64, 1.46, 47.72], [-7.76, 2.39, 45.66], [-11.36, 1.3, 45.56], [1.28, 3.33, 44.47], [-8.75, 4.07, 44.0], [-11.54, 1.17, 42.15], [-9.23, 1.91, 41.69], [-8.93, 3.93, 40.61], [-0.2, 2.86, 40.5], [-9.65, 3.78, 38.45], [0.53, 3.02, 38.34], [0.22, 0.99, 37.26], [-8.66, 2.09, 36.79], [0.71, 3.15, 34.94], [-8.18, 4.24, 34.47], [-8.48, 2.22, 33.38], [-10.64, 1.46, 33.28], [-7.76, 2.39, 31.22], [-11.36, 1.3, 31.12], [1.29, 3.3, 30.05], [-8.77, 4.05, 29.58], [-11.66, 1.3, 27.52], [-9.44, 1.78, 26.68], [-8.94, 3.89, 26.82], [-0.25, 3.12, 26.01]], "largest_force_eV_per_A": 0.062}, "notes_on_the_results": {"warnings": ["The joined cell has rearranged, moving an atom of S in CuSbS₂ by 1.6 Å, and another search could end elsewhere."]}, "run_times": ["structure search with the learned potential PET-MAD and D3 (232 atoms): 284 s on 16 vCPUs (Intel Xeon).", "r²SCAN+rVV10 potentials and edges of a bulk crystal in our DFT code (4 atoms): 6 s on 16 vCPUs (AMD EPYC).", "HSE06 band edges of a bulk crystal in our DFT code (4 atoms): 39 s on 16 vCPUs (AMD EPYC).", "r²SCAN+rVV10 potentials and edges of a bulk crystal in our DFT code (16 atoms): 7 s on 16 vCPUs (AMD EPYC).", "HSE06 band edges of a bulk crystal in our DFT code (16 atoms): 11 s on 16 vCPUs (AMD EPYC).", "r²SCAN+rVV10 relaxation of a slab in our DFT code, 2 runs (232 atoms): 2,257 to 2,437 s each on 60 vCPUs (AMD EPYC).", "r²SCAN+rVV10 single point of a slab in our DFT code, 2 runs (232 atoms): 620 to 1,738 s each on 60 vCPUs (AMD EPYC, Intel Xeon).", "r²SCAN+rVV10 relaxation of a slab in our DFT code (72 atoms): 263 s on 16 vCPUs (AMD EPYC).", "r²SCAN+rVV10 single point of a slab in our DFT code (72 atoms): 72 s on 16 vCPUs (AMD EPYC).", "r²SCAN+rVV10 relaxation of a slab in our DFT code, 2 runs (160 atoms): 273 to 283 s each on 16 vCPUs (AMD EPYC).", "r²SCAN+rVV10 single point of a slab in our DFT code, 2 runs (160 atoms): 96 to 144 s each on 16 vCPUs (AMD EPYC)."]}